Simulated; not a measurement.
{"formula": "BaPt4P6", "space_group": "C2/c", "property": "orbital make-up of the electronic states", "method": {"name": "r²SCAN, with Löwdin's projections of the states", "program": "our DFT code", "known_error": "In our tests on 61 crystals, our DFT code and VASP agreed within 0.05 eV on a centre and 1 point on a share nine times in ten, but another choice of orbitals often changes a share by 10 to 60% of itself, and typically moves a centre by 0.1 eV, or by 0.3 for an early metal's d and 0.7 for a metal's p."}, "notes": ["Our DFT code projects the states on free atoms' orbitals, made orthogonal by Löwdin's method, and our own script averages over energy, so counts and shares are approximate.", "A shell's centre is the mean energy of the middle 80% of its filled states, over all its element's atoms, and its marks are the means around their 10% and 90% points. Its count includes its share of the bonds, so a formally empty shell has one too.", "Energies are from the valence-band top, and states are counted down to −12 eV, or −17 for Ba 5p and P 3p. A shell may have gaps between its marks, so its centre is a mean and needn't be a level. Weight in a distant band can pull a mark far out, and the centre too.", "The shares of the highest filled and the lowest empty state are means over any states that are degenerate with them. Those within 0.3 eV can differ, since a flatter band nearby can outweigh that state.", "The empty d shell of Ba is projected on for the shares, and not for the counts.", "The d shell of Ba is wide enough to take in part of the neighbours' states, so its weight in the filled states can be too high.", "These states are calculated without spin–orbit coupling, which would split Ba 5p and Pt 5d."], "caution": "Some of these results are doubtful; see the notes after them.", "values": {"filled_shells": {"Ba 5p": {"electrons_per_atom": 5.9, "centre_eV": -13.0, "lower_mark_eV": -13.5, "upper_mark_eV": -10.1}, "Pt 5d": {"electrons_per_atom": 8.8, "centre_eV": -3.73, "lower_mark_eV": -6.1, "upper_mark_eV": -2.1}, "P 3p": {"electrons_per_atom": 3.6, "centre_eV": -3.97, "lower_mark_eV": -7.8, "upper_mark_eV": -0.9}}, "shares_within_0.3_eV_of_the_valence_band_top_percent": {"P 3p": 76, "Pt 5d": 13, "Ba 5d": 1, "the rest": 10}, "shares_within_0.3_eV_of_the_conduction_band_bottom_percent": {"P 3p": 28, "Pt 5d": 24, "Ba 5d": 8, "the rest": 40}, "shares_of_the_highest_filled_state_percent": {"P 3p": 73, "Pt 5d": 15, "the rest": 12}, "shares_of_the_lowest_empty_state_percent": {"P 3p": 26, "Pt 5d": 25, "Ba 5d": 7, "the rest": 42}}, "structure": {"cell": {"a": 8.413, "b": 8.038, "c": 11.54, "beta": 90.49}, "sites": [["Ba", "4e", 0, 0.1055, 0.25], ["Pt", "4a", 0, 0, 0], ["Pt", "4b", 0, 0.5, 0], ["Pt", "8f", 0.2138, 0.206, 0.7501], ["P", "8f", 0.1079, 0.4773, 0.6945], ["P", "8f", 0.1382, 0.2461, 0.949], ["P", "8f", 0.2503, 0.366, 0.4479]], "relaxed_in": "r²SCAN", "starting_structure": "a guess, made by putting other elements into another crystal's structure, and relaxing or resizing it with learned potentials"}, "ground_state": {"method": "r²SCAN", "program": "our DFT code", "energy_above_hull_meV_per_atom": 3, "magnetic_order": "none"}, "notes_on_the_results": {"notes": ["The highest energy at which Ba 5p holds most of the states is −12.75 eV, with no empty range between that and the next filled states.", "The rest of the states lies in shells that aren't named, such as most elements' outer s, or in no orbital, as between the atoms. At the conduction-band bottom it is so large that the named shells are a poor description. Most metals' empty p shells aren't projected on, so their neighbours' counts and shares take in part of that weight.", "The remaining notes are on the crystal's structure and ground state.", "At its size, the gap in r²SCAN is typically 20 to 40% too narrow, by our tests, and can be under half the real one."]}, "run_times": {"this_property": ["Our DFT code, r²SCAN single point with density of states, 2 runs (22 atoms, 75 k-points, 500-point k-mesh for the density of states): 37 to 39 s each on 16 vCPUs (AMD EPYC).", "Of these, the runs added for the analysis of the shells (methods run: r²SCAN) used 9.9 vCPU-minutes.", "Of these, the runs added for the analysis of the band edges (methods run: r²SCAN) used 10 vCPU-minutes.", "A calculation may also rest on runs that weren't added for it."]}}